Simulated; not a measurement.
{"formula": "Y3Ru2Rh", "space_group": "Cmmm", "property": "plasma frequency and Fermi velocity", "method": {"name": "r²SCAN", "program": "The DFT code and BoltzTraP2 26.3.1", "known_error": "In our tests on 28 metals, its plasma frequencies missed the measured ones by 13% in the median and were mostly too high, most of all in the magnets Fe and FeSn, at 1.7 and 2.6 times the measured."}, "notes": ["BoltzTraP2 interpolated the bands from 1050 irreducible k-points. The sums over the Fermi surface are at 300 K, without spin–orbit coupling. The plasma frequency is Drude's, unscreened. All electrons are taken to have one mean free path λ, which isn't calculated. Correlations that make electrons heavier are left out."], "structure": {"cell": {"a": 4.809, "b": 14.414, "c": 6.793}, "sites": [["Y", "4k", 0, 0, 0.2481], ["Y", "8n", 0, 0.3341, 0.2473], ["Ru", "2b", 0.5, 0, 0], ["Ru", "2c", 0.5, 0, 0.5], ["Ru", "4i", 0, 0.1673, 0], ["Rh", "4j", 0, 0.1666, 0.5]], "relaxed_in": "r²SCAN", "starting_structure": "a guess, made by putting other elements into another crystal's structure, and relaxing or resizing it with learned potentials"}, "values": {"plasma_frequency_eV": 5.62, "rms_fermi_velocity_1e5_m_per_s": 6.78, "resistivity_times_mean_free_path_1e-16_ohm_m2": 11.0, "lowest_plasma_frequency_eV": 5.49, "highest_plasma_frequency_eV": 5.83, "resistivity_times_mean_free_path_along_best_axis_1e-16_ohm_m2": 9.89, "resistivity_times_mean_free_path_along_worst_axis_1e-16_ohm_m2": 11.6}, "ground_state": {"method": "r²SCAN", "program": "dft", "energy_above_hull_meV_per_atom": 13, "magnetic_order": "none"}, "notes_on_the_results": {"notes": ["The plasma frequency is 5.83 eV along c, 5.54 along b and 5.49 along a, with a root mean square of 5.62. On their own k-mesh, these sums have 0.52 states per eV and atom at the Fermi level.", "The resistivity times λ is 9.89 × 10⁻¹⁶ Ω m² along c, 11.5 along b and 11.6 along a, with a harmonic mean of 11.0."]}, "run_times": {"this_property": ["r²SCAN single point with band energies, 7 runs (12 atoms, 192 k-points): from 13 s (bands at 70 k-points) to 30 s (bands at 392 k-points) on 16 vCPUs, summing to 2.2 min.", "BoltzTraP2, band interpolation and Boltzmann transport, 4 runs (12 atoms): from 6 s (8 bands, 70 irreducible k-points) to 12 s (8 bands, 1,050 irreducible k-points) on 4 vCPUs (Intel Xeon), summing to 31 s.", "Together these used 37 vCPU-minutes."]}}